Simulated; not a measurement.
{"formula": "La2Rh2PtSi3", "space_group": "Amm2", "property": "orbital make-up of the electronic states", "method": {"name": "r²SCAN, with Löwdin's projections of the states", "program": "our DFT code", "known_error": "In our tests on 61 crystals, our DFT code and VASP agreed within 0.05 eV on a centre and 1 point on a share nine times in ten, but another choice of orbitals often changes a share by 10 to 60% of itself, and typically moves a centre by 0.1 eV, or by 0.3 for an early metal's d and 0.7 for a metal's p."}, "notes": ["Our DFT code projects the states on free atoms' orbitals, made orthogonal by Löwdin's method, and our own script averages over energy, so counts and shares are approximate.", "A shell's centre is the mean energy of the middle 80% of its filled states, over all its element's atoms, and its marks are the means around their 10% and 90% points. Its count includes its share of the bonds, so a formally empty shell has one too.", "Energies are from the Fermi level, and states are counted down to −12 eV, or −17 for La 5d and Si 3p. A shell may have gaps between its marks, so its centre is a mean and needn't be a level. Weight in a distant band can pull a mark far out, and the centre too.", "Densities of states are of both spins, and are converged to about 5%, except beside narrow peaks and in dips. Those at the Fermi level are averaged over about 0.1 eV, so beside a steep edge they take in its tail.", "The rest of the states lies in shells that aren't named, such as most elements' outer s, or in no orbital, as between the atoms. Most metals' empty p shells aren't projected on, so their neighbours' counts and shares take in part of that weight.", "The d shell of La is wide enough to take in part of the neighbours' states, so its weight in the filled states and at the Fermi level can be too high.", "The f shell of La is empty in the free atom, so its count is mixed in from other states, and its weight in the filled states and at the Fermi level depends much on the projection.", "These states are calculated without spin–orbit coupling, which would split Pt 5d."], "structure": {"cell": {"a": 4.166, "b": 4.196, "c": 17.469}, "sites": [["La", "2a", 0, 0, 0], ["La", "2b", 0.5, 0, 0.2059], ["Rh", "2a", 0, 0, 0.3541], ["Rh", "2b", 0.5, 0, 0.8542], ["Pt", "2a", 0, 0, 0.642], ["Si", "2a", 0, 0, 0.7832], ["Si", "2b", 0.5, 0, 0.4242], ["Si", "2b", 0.5, 0, 0.5655]], "relaxed_in": "r²SCAN", "starting_structure": "a guess, made by putting other elements into another crystal's structure, and relaxing or resizing it with learned potentials"}, "values": {"filled_shells": {"La 5d": {"electrons_per_atom": 2.1, "centre_eV": -2.88, "lower_mark_eV": -7.6, "upper_mark_eV": -0.4}, "La 4f": {"electrons_per_atom": 0.2, "centre_eV": -2.19, "lower_mark_eV": -5.3, "upper_mark_eV": -0.3}, "Rh 4d": {"electrons_per_atom": 8.3, "centre_eV": -3.28, "lower_mark_eV": -5.3, "upper_mark_eV": -1.7}, "Pt 5d": {"electrons_per_atom": 8.9, "centre_eV": -3.85, "lower_mark_eV": -5.2, "upper_mark_eV": -2.2}, "Si 3p": {"electrons_per_atom": 2.8, "centre_eV": -3.43, "lower_mark_eV": -6.2, "upper_mark_eV": -0.7}}, "states_at_the_fermi_level_per_eV_per_atom": 0.42, "mean_states_per_eV_per_atom_in_ranges_from_the_fermi_level": {"−1.5 to 0 eV": 0.49, "−0.3 to 0 eV": 0.39, "0 to 0.3 eV": 0.49, "0 to 1.5 eV": 0.55}, "shares_at_the_fermi_level_percent": {"La 5d": 32, "Si 3p": 25, "Rh 4d": 20, "Pt 5d": 6, "La 4f": 5, "the rest": 12}, "states_at_the_fermi_level_per_eV_per_atom_of_its_element": {"La 5d": 0.55, "La 4f": 0.077, "Rh 4d": 0.35, "Pt 5d": 0.19, "Si 3p": 0.29}}, "ground_state": {"method": "r²SCAN", "program": "our DFT code", "energy_above_hull_meV_per_atom": 0, "magnetic_order": "none"}, "notes_on_the_results": {"notes": ["Within 1.5 eV of the Fermi level the density of states, per eV and atom and averaged over about 0.1 eV, is highest (0.96) at +0.50 eV. It stays above half of that from +0.12 to +0.83 eV. Within 1.5 eV of the Fermi level it is lowest (0.32) at +1.05 eV."]}, "run_times": {"this_property": ["Our DFT code, r²SCAN single point with density of states (8 atoms, 9×9×9 k-mesh, 16×16×16 k-mesh for the density of states): 57 s on 16 vCPUs (AMD EPYC)."]}}